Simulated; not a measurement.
{"formula": "CsHP2O6", "space_group": "P-1", "property": "effective masses", "method": {"name": "r²SCAN without spin–orbit coupling or phonons, as the bare bands' conductivity masses, averaged over each edge's carriers at 300 K", "program": "The DFT code and BoltzTraP2 26.3.1", "known_error": "We have no test on bands as narrow as its holes', whose masses depend strongly on the functional, and whose real carriers often hop as small polarons, while in our tests the electrons' masses of 12 semiconductors were 8% off HSE06's."}, "notes": ["A carrier's mass is the harmonic mean over directions.", "The distance to the next band is the least at one k-point, among the states within 0.1 eV of the edge.", "A density-of-states mass gives the effective density of states at 300 K, and can lie under the conductivity mass where a band isn't parabolic.", "Values are capped at 50 mₑ. A heavier mass is only rough, and the interpolation's noise can make it far too light.", "Coordinates of k are in the reciprocal axes of the conventional cell.", "The remaining notes are on the crystal's structure and ground state.", "The gap in r²SCAN is typically 20 to 30% too narrow, by our tests."], "caution": "The crystal's structure or ground state is in some doubt; see the notes after the results.", "values": {"electron_mass_mₑ": 0.53, "electron_masses_by_direction_mₑ": {"at 23° from [011]": 0.52, "at 26° from the normal to the bc plane": 0.53, "at 11° from [11−1]": 0.55}, "electron_mass_within_layers_mₑ": 0.53, "electron_density_of_states_mass_mₑ": 0.53, "effective_density_of_conduction_states_at_300_K_per_cm3": 9.6e+18, "conduction_bottom_at": "Γ", "distance_to_the_next_conduction_band_eV": 1.63, "hole_mass_mₑ": 44, "hole_masses_by_direction_mₑ": {"at 5° from c": 19, "at 8° from b": "over 50", "at 8° from the normal to the bc plane": "over 50"}, "hole_mass_within_layers_mₑ": "over 50", "hole_density_of_states_mass_mₑ": 23, "effective_density_of_valence_states_at_300_K_per_cm3": 2.8e+21, "valence_top_at": "zone-boundary point k = (0, 0.5, −0.5)", "distance_to_the_next_valence_band_eV": 0.03}, "structure": {"cell": {"a": 4.626, "b": 8.158, "c": 9.262, "alpha": 93.99, "beta": 106.22, "gamma": 105.37}, "sites": [["Cs", "2i", 0.26, 0.177, 0.3673], ["H", "2i", 0.2773, 0.7038, 0.8955], ["P", "2i", -0.0537, 0.6021, 0.2575], ["P", "2i", 0.5328, 0.2287, 0.8527], ["O", "2i", 0.2225, 0.5856, 0.762], ["O", "2i", 0.0572, 0.7093, 0.4081], ["O", "2i", 0.2661, 0.3115, 0.8681], ["O", "2i", 0.228, 0.6105, 0.1844], ["O", "2i", 0.4255, 0.0767, 0.7352], ["O", "2i", 0.3129, 0.7994, 0.9854]], "relaxed_in": "r²SCAN", "starting_structure": "a guess, made by putting other elements into another crystal's structure, and relaxing or resizing it with learned potentials"}, "ground_state": {"method": "r²SCAN", "program": "dft", "energy_above_hull_meV_per_atom": 0, "magnetic_order": "none"}, "notes_on_the_results": {"notes": ["Holes, whose edge lies at the zone-boundary point k = (0, 0.5, −0.5): 18.8 mₑ at 5° from c, 110 at 8° from b and 180 at 8° from the normal to the bc plane, with a harmonic mean of 44.4. Within the layers the harmonic mean is 110. Their density-of-states mass, with all bands and valleys, is 23.1 mₑ. At the edge's own wavevector, the next band lies 0.08 eV lower. Among the states within 0.1 eV of the edge, that vertical distance falls to about 0.03 eV.", "The remaining notes are on the crystal's structure and ground state.", "The crystal's relaxation moved far from the starting structure."]}, "run_times": {"this_property": ["r²SCAN single point with band energies, 5 runs (20 atoms, 36 k-points): from 11 s (bands at 203 k-points) to 20 s (bands at 320 k-points) on 16 vCPUs, summing to 71 s.", "r²SCAN single point with band energies (20 atoms, 36 k-points, bands at 1 k-point): 6 s on 4 vCPUs (AMD EPYC).", "BoltzTraP2, band interpolation and Boltzmann transport (20 atoms, 5 bands, 422 irreducible k-points): 8 s on 4 vCPUs (AMD EPYC).", "Together these used 20 vCPU-minutes."]}}